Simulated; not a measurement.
{"reaction": "Hf(MeCp)2(CH3)2 + SiH3OSiOSiH3 → Hf(Si(CH3)(OSiH3)2)(MeCp)2(CH3)", "site": "SiH3OSiOSiH3 stands for a twofold Si, which is a silylene. The surface is silica.", "what": "Insertion. It breaks Hf–C, and makes Hf–Si and Si–C.", "abbreviations": {"MeCp": "methylcyclopentadienyl, C6H7"}, "about": "In area-selective deposition, unwanted growth often starts at a few sites or flaws of the surface that should stay bare. This is one first reaction at such a site, of a precursor, a fragment of one, an inhibitor, a co-reactant or a by-product. The second reactant is a small molecule that stands for one site of a surface, and its other groups only cap the bonds that would go on into the solid. It's free in the gas, so it lacks the solid's stiffness, crowding and neighbouring sites, and a cap that bends round and binds can set a value or a trend. Each molecule is taken as a monomer, though some dimerise, as many of Al's do. The entropies and rates are those of two free molecules, so they don't give a chance of sticking to a surface. The reaction was listed by rule, so the same pair may react faster in another way, and its molecules may never have been made. A complex may be held by a cap, and needn't be the lowest. Formulas show which atoms were joined at the start, and no multiple bonds.", "method": {"program": "PySCF 2.15.1, in Gaussian basis sets with density fitting. Elements beyond Kr have scalar-relativistic core potentials, and lighter ones no relativity.", "search": "The learned potential OrbMol-v2 searched each molecule's shapes, conformers and spins. It sought the path from random guesses with the bonds half made, and by drawing the free molecules together, and followed each saddle down on both sides. Isomers of one complex are taken to interconvert freely.", "structures": "The lowest few forms of each molecule and the lowest path's saddles were relaxed in ωB97X-D3(BJ), in def2-TZVP with def2-SVP on C and H. So were that path's intermediates, and the reactants' complex and the deepest one where the potential binds them by over 34 kJ/mol, in one whole spin. That functional also gave the harmonic vibrations (by finite differences), the dipoles, the Mayer bond orders and the Hirshfeld charges, whose free atoms are spherical, spin-restricted Hartree–Fock ones.", "energies": "Single points on those structures in def2-TZVPD, with no counterpoise correction. ωB97M-V is the main method, and each molecule has the spin that is lowest in it. Open shells are unrestricted, and so is a singlet saddle, pair's complex or molecule with a partly filled d shell, where ωB97X-D3(BJ) finds that lower. Those states were tested for stability only in that functional, from which the others start. The d⁰ molecules of Cr, Ru and Os were tested too, unless a doubt says otherwise, but are taken as open shells only where all four functionals prefer that by 8 kJ/mol or more, since exact exchange favours it. Other singlet molecules are restricted and untested. r²SCAN has no exact exchange, and usually puts barriers too low. Spin–orbit coupling is left out, but for the levels of free O, OH and halogen atoms, which are from separate first-order PBE0 runs in our DFT code.", "thermal_terms": "Ideal gases at 1 bar, of rigid rotors with unscaled harmonic vibrations, each in one conformer. The entropy of modes under about 100 cm⁻¹ is damped by Grimme's formula. All the methods share these terms.", "rates": "Transition-state theory from the free reactants over each saddle, with Eckart's tunnelling. That is in series with their meeting, as hard spheres 5 Å across, and with the products' parting, by detailed balance with such a meeting (or for a single product, with its falling apart at kT/h). They're forward rates, in the limit of high pressure, with any complex in a steady state. An error of 10 kJ/mol changes one eightfold at 300 °C. The shared entropies' error can be tenfold too, and isn't in the spread."}, "known_errors": ["Against measurements on small molecules, ωB97M-V missed three of our five marks. Its reaction enthalpies are off by 7 kJ/mol on average (8%) in 27 cases with no transition metal, which passed, and by 20 (24%) in 14 with one, which missed. Its 16 rates of abstraction are off threefold on average, which passed. Its 12 other rates are off twentyfold, and their changes between like cases by 106%, which missed. The worst are its only two of transition metals: Ti(NMe2)4 with NH3 is ten million times too slow, for no known reason, and Fe(CO)4 with H2, which changes spin, 20,000 times too fast. Its 20 activation energies are off by 7 kJ/mol (42%), which missed. In that order CCSD(T), which lacks that Ti case, is off by 6%, 16%, elevenfold, eightfold and 21%. Four more cases have no calculated rate. Nearly all the rates are of silanes and germanes, and none is of Mo, W, Ru, Rh or Ir, nor of an exchange between centres, a silylation, an addition to an oxo or a transfer of O.", "In 47 random cases with a rate, most of them small, a separate search from other random starts gave one over ten times higher in 1 (2%), by 300,000 times, and over ten times lower in 2.", "DFT refines only the potential's lowest saddle for a stage, unless that fails. ", "No site's model was checked against a measurement on a surface. So a small difference between two sites may be chance."], "molecules": {"Hf(MeCp)2(CH3)2": {"spin": "singlet", "reacting_bonds": ["Hf–C 2.26 Å, order 1.08"], "charges_e": ["Hf +0.53"], "dipole_D": 1.94, "symmetry_number": 2}, "SiH3OSiOSiH3": {"spin": "singlet", "dipole_D": 1.32, "symmetry_number": 2}, "Hf(Si(CH3)(OSiH3)2)(MeCp)2(CH3)": {"spin": "singlet", "reacting_bonds": ["Hf–Si 2.70 Å, order 0.84", "Si–C 1.88 Å, order 1.17"], "charges_e": ["Hf +0.43", "Si +0.31"], "dipole_D": 4.48, "symmetry_number": 1}}, "the_parted_bond_in_the_product": "Hf–C 3.88 Å, order 0.00", "reaction_enthalpy_at_298_K_kJ_mol": {"ωB97M-V": -160.8, "PW6B95-D3(BJ)": -175.2, "PBE0-D3(BJ)": -187.6, "r²SCAN-D4": -179.9, "range": "26.8 kJ/mol, 15% of their mean size", "signs": "agree"}, "of_which_zero_point_kJ_mol": 8.8, "reaction_entropy_at_298_K_J_mol_K": -189.1, "ωB97M-V_reaction_free_energy_at_1_bar_kJ_mol": {"100 °C": -89.1, "200 °C": -68.7, "300 °C": -48.2, "400 °C": -27.6}, "paths": [{"whole_spin": "singlet", "tries": 560, "path": "The lowest found. A lower one may exist.", "stages": [{"saddle_between": "the reactants' complex and the product, by descents in DFT", "imaginary_mode_cm-1": "43i", "enthalpy_over_the_free_reactants_at_298_K_kJ_mol": {"ωB97M-V": -20.0, "PW6B95-D3(BJ)": -32.3, "PBE0-D3(BJ)": -26.6, "r²SCAN-D4": -18.5, "range": "13.8 kJ/mol, 57% of their mean size", "signs": "agree"}, "of_which_zero_point_kJ_mol": 6.1, "entropy_at_298_K_J_mol_K": -200.2, "parting": ["Hf–C 2.29 Å, order 0.97"], "forming": ["Hf–Si 3.52 Å, order 0.23", "Si–C 2.85 Å, order 0.14"], "charge_on_the_first_reactants_atoms_e": 0.08, "structure_Å": "Hf 0.00 0.00 0.00; C 0.27 -2.18 0.59; H -0.56 -2.82 0.25; H 1.19 -2.61 0.17; H 0.34 -2.28 1.68; C 1.96 0.60 1.03; H 2.31 -0.45 1.01; H 2.80 1.16 0.59; H 1.87 0.87 2.09; C -0.61 -0.39 3.51; H -0.70 -1.48 3.55; H 0.46 -0.13 3.60; H -1.12 0.03 4.39; C -1.21 0.16 2.25; C -1.05 1.48 1.75; H -0.45 2.26 2.22; C -1.81 1.61 0.56; H -1.88 2.51 -0.05; C -2.45 0.37 0.32; H -3.12 0.14 -0.51; C -2.07 -0.52 1.36; H -2.39 -1.56 1.46; C 2.83 -1.14 -1.87; H 3.52 -0.45 -1.36; H 2.80 -2.08 -1.29; H 3.26 -1.38 -2.85; C 1.47 -0.54 -2.02; C 0.24 -1.23 -2.19; H 0.12 -2.32 -2.19; C -0.80 -0.28 -2.34; H -1.85 -0.51 -2.49; C -0.22 1.01 -2.26; H -0.75 1.96 -2.33; C 1.17 0.85 -2.07; H 1.91 1.65 -1.98; Si 2.66 3.43 3.08; H 2.96 4.75 3.68; H 1.98 2.58 4.09; H 3.93 2.78 2.68; O 1.67 3.64 1.79; Si 1.33 3.26 0.22; O 2.79 3.44 -0.53; Si 4.36 3.84 -0.26; H 4.92 4.45 -1.50; H 5.14 2.62 0.08; H 4.47 4.82 0.85"}]}], "rates": {"°C": [100, 200, 300, 400], "log10_rate_constant_cm3_per_molecule_and_s": {"ωB97M-V": [-14.2, -14.7, -15.0, -15.2], "PW6B95-D3(BJ)": [-12.5, -13.3, -13.9, -14.3], "PBE0-D3(BJ)": [-13.3, -14.0, -14.4, -14.7], "r²SCAN-D4": [-14.4, -14.9, -15.2, -15.4], "range": [1.9, 1.6, 1.3, 1.1]}, "ωB97M-V_log10_chance_per_collision": [-4.5, -5.1, -5.5, -5.7], "ωB97M-V_limited_at_300_°C_by": "a saddle", "ωB97M-V_tunnelling_factor_at_the_highest_saddle": [1.0, 1.0, 1.0, 1.0]}, "doubts": ["Some of these results are doubtful; see the notes after them."], "notes_on_the_results": {"doubts": ["Its highest saddle lies below the free reactants in electronic energy, where transition-state theory overstates the rate. No barrier was sought on the way into the complex before it."]}, "run_times": ["search over shapes, conformers and spins, with the learned potential OrbMol-v2, 2 runs (35 to 46 atoms): 327 to 606 s each on 16 vCPUs (AMD EPYC).", "ωB97X-D3(BJ) relaxations and vibrations, and single points in four functionals, in PySCF (35 atoms): 4,568 s on 16 vCPUs (AMD EPYC).", "search over shapes, conformers and spins, with the learned potential OrbMol-v2 (11 atoms): 52 s on 4 vCPUs (AMD EPYC).", "ωB97X-D3(BJ) relaxations and vibrations, and single points in four functionals, in PySCF (11 atoms): 578 s on 8 vCPUs (AMD EPYC).", "ωB97X-D3(BJ) relaxations and vibrations, and single points in four functionals, in PySCF (46 atoms): 16,110 s on 32 vCPUs (AMD EPYC).", "search for a reaction's path, with the learned potential OrbMol-v2 (46 atoms): 7,094 s on 16 vCPUs (Intel Xeon).", "ωB97X-D3(BJ) saddle search and vibrations, and single points in four functionals, in PySCF (46 atoms): 52,164 s on 32 vCPUs (Intel Xeon).", "search for a reaction's path, with the learned potential OrbMol-v2 (46 atoms): 3,159 s on 32 vCPUs (Intel Xeon)."]}